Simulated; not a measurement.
{"series": "Substitutes for Pt, and its vacancy, at the 1/2⟨110⟩ edge dislocation in Pt", "what_changes": "the defect", "about": "These values are gathered from the members' own records, and the series may have further members that aren't given here. A pair of members is compared in the methods that have both. The methods disagree on it if two put it in opposite orders, each by more than any stated margin, and it's otherwise too close to tell if one is within that margin. Signs are counted likewise. A percentage is null where the mean size is within the margin. Agreement between methods doesn't show that they're right.", "quantities": [{"quantity": "the binding energy at the best place found, in eV (positive for attraction)", "methods_and_checks": ["Plane-wave PAW DFT, on periodic arrays of dislocations 1 to 4 nm apart. PBEsol relaxed the structures, or RPBE those of Fe, Co and Ni, and the other methods are single points. This kind of calculation narrowly missed its check against measurements. r²SCAN gave 9 of 13 bindings within a factor of 1.5 (median error 18%), while H in Al, N in Fe, O in Ta and Ag in Al were 36 to 70% too weak. Differences between like cases had 13 of 16 signs right, but a median error of 53%, where 50% was allowed. That covers only the hosts Al, Fe, Ni, Cu, Ag, Ta and W."], "members": [{"member": "vacancy", "PBEsol": 0.12, "r²SCAN": 0.05, "RPBE": 0.08}, {"member": "Mg", "PBEsol": 0.16, "r²SCAN": 0.1, "RPBE": 0.14}, {"member": "Al", "PBEsol": 0.06, "r²SCAN": 0.02, "RPBE": 0.04}, {"member": "Si"}, {"member": "P"}, {"member": "S"}, {"member": "Ar", "r²SCAN": 2.0}, {"member": "Sc"}, {"member": "Ti", "note": "Its record lists doubts.", "PBEsol": -0.05, "r²SCAN": -0.08, "RPBE": -0.05}, {"member": "V", "note": "Its record lists doubts.", "PBEsol": -0.08, "r²SCAN": -0.12, "RPBE": -0.08}, {"member": "Cr", "note": "Its record lists doubts.", "PBEsol": -0.02, "r²SCAN": -0.05, "RPBE": -0.02}, {"member": "Mn", "note": "Its record lists doubts.", "PBEsol": -0.02, "r²SCAN": -0.06, "RPBE": -0.03}, {"member": "Fe", "note": "Its record lists doubts.", "PBEsol": -0.03, "r²SCAN": -0.07, "RPBE": -0.04}, {"member": "Co", "note": "Its record lists doubts.", "PBEsol": 0.01, "r²SCAN": -0.04, "RPBE": -0.01}, {"member": "Ni", "note": "Its record lists doubts.", "PBEsol": 0.12, "r²SCAN": 0.02, "RPBE": 0.06}, {"member": "Cu", "PBEsol": 0.04, "r²SCAN": 0.0, "RPBE": 0.01}, {"member": "Zn", "PBEsol": 0.04, "r²SCAN": 0.02, "RPBE": 0.06}, {"member": "Ga"}, {"member": "Ge"}, {"member": "Y"}, {"member": "Zr", "r²SCAN": 0.5}, {"member": "Nb", "PBEsol": 0.08, "r²SCAN": 0.07, "RPBE": 0.06}, {"member": "Mo", "note": "Its record lists doubts.", "PBEsol": -0.06, "r²SCAN": -0.06, "RPBE": -0.06}, {"member": "Ru", "note": "Its record lists doubts.", "PBEsol": -0.07, "r²SCAN": -0.1, "RPBE": -0.05}, {"member": "Rh", "note": "Its record lists doubts.", "PBEsol": 0.02, "r²SCAN": 0.01, "RPBE": 0.01}, {"member": "Pd", "PBEsol": 0.03, "r²SCAN": 0.04, "RPBE": 0.05}, {"member": "Ag"}, {"member": "In", "PBEsol": 0.5}, {"member": "Sn"}, {"member": "Sb", "RPBE": 0.8}, {"member": "Hf"}, {"member": "Ta", "PBEsol": 0.1, "r²SCAN": 0.07, "RPBE": 0.07}, {"member": "W", "note": "Its record lists doubts.", "PBEsol": -0.04, "r²SCAN": -0.05, "RPBE": -0.05}, {"member": "Re", "note": "Its record lists doubts.", "PBEsol": -0.12, "r²SCAN": -0.15, "RPBE": -0.11}, {"member": "Os", "note": "Its record lists doubts.", "PBEsol": -0.06, "r²SCAN": -0.04, "RPBE": -0.02}, {"member": "Ir", "note": "Its record lists doubts.", "PBEsol": 0.0, "r²SCAN": 0.01, "RPBE": 0.02}, {"member": "Au"}, {"member": "Bi"}]}]}